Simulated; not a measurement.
{"series": "Defects on a site of Ga in zinc-blende GaP, at the charge 0", "what_changes": "the guest", "about": "These values are gathered from the members' own records, and the series may have further members that aren't given here. A pair of members is compared in the methods that have both. The methods disagree on it if two put it in opposite orders, each by more than any stated margin, and it's otherwise too close to tell if one is within that margin. Signs are counted likewise. A percentage is null where the mean size is within the margin. Agreement between methods doesn't show that they're right.", "quantities": [{"quantity": "the relaxation volume, in Å³", "methods_and_checks": ["Plane-wave PAW DFT, from supercells' stresses, with each method on its own lattice. Against measurements, and as a share of their mean size, HSE06 missed the volumes of 12 dopants in Si, Ge, GaAs and diamond by 20% on average, the pressure shifts of 16 levels in Si, Ge, GaAs and InP by 19%, and the traceless dipoles of 6 defects in Si and diamond by 26%, with every clear sign right. Most of those levels' shifts are largely the band's own. No other host was checked, and so no oxide or nitride."], "members": [{"member": "Ag on a site of Ga", "HSE06": 4.7, "DD-r²SCAN": 4.4, "r²SCAN": 4.2}, {"member": "As on a site of Ga", "HSE06": 8.9, "DD-r²SCAN": 9.1, "r²SCAN": 9.2}, {"member": "Au on a site of Ga", "HSE06": 2.7, "DD-r²SCAN": 2.7, "r²SCAN": 2.6}, {"member": "Co on a site of Ga", "HSE06": -3.0, "DD-r²SCAN": -4.1, "r²SCAN": -6.7}, {"member": "Cr on a site of Ga", "HSE06": 0.6, "DD-r²SCAN": 0.7, "r²SCAN": 0.0}, {"member": "Cu on a site of Ga", "HSE06": -4.5, "DD-r²SCAN": -4.9, "r²SCAN": -5.5}, {"member": "Hf on a site of Ga", "HSE06": 11.6, "DD-r²SCAN": 11.7, "r²SCAN": 11.5}, {"member": "Hg on a site of Ga", "HSE06": 8.5, "DD-r²SCAN": 8.4, "r²SCAN": 8.5}, {"member": "In on a site of Ga", "HSE06": 9.6, "DD-r²SCAN": 9.8, "r²SCAN": 10.0}, {"member": "Ir on a site of Ga", "HSE06": -5.4, "DD-r²SCAN": -4.9, "r²SCAN": -4.7}, {"member": "Mn on a site of Ga", "HSE06": 2.8, "DD-r²SCAN": 2.5, "r²SCAN": 1.1}, {"member": "Mo on a site of Ga", "HSE06": 2.0, "DD-r²SCAN": 2.4, "r²SCAN": 2.2}, {"member": "Nb on a site of Ga", "HSE06": 7.5, "DD-r²SCAN": 8.0, "r²SCAN": 7.8}, {"member": "Ni on a site of Ga", "HSE06": -5.8, "DD-r²SCAN": -6.1, "r²SCAN": -7.0}, {"member": "Os on a site of Ga", "HSE06": -3.8, "DD-r²SCAN": -3.4, "r²SCAN": -3.4}, {"member": "P on a site of Ga", "HSE06": -1.6, "DD-r²SCAN": -0.8, "r²SCAN": -0.6}, {"member": "Pd on a site of Ga", "HSE06": -0.7, "DD-r²SCAN": -0.5, "r²SCAN": -0.6}, {"member": "Pt on a site of Ga", "HSE06": -1.5, "DD-r²SCAN": -1.2, "r²SCAN": -1.3}, {"member": "Re on a site of Ga", "HSE06": -1.8, "DD-r²SCAN": -1.5, "r²SCAN": -1.5}, {"member": "Rh on a site of Ga", "HSE06": -6.2, "DD-r²SCAN": -5.6, "r²SCAN": -5.4}, {"member": "Ru on a site of Ga", "HSE06": -4.5, "DD-r²SCAN": -4.0, "r²SCAN": -4.1}, {"member": "Sb on a site of Ga", "HSE06": 18.0, "DD-r²SCAN": 18.1, "r²SCAN": 18.3}, {"member": "Sc on a site of Ga", "HSE06": 11.5, "DD-r²SCAN": 11.8, "r²SCAN": 11.8}, {"member": "Ta on a site of Ga", "HSE06": 7.1, "DD-r²SCAN": 7.3, "r²SCAN": 7.1}, {"member": "Tc on a site of Ga", "HSE06": -2.7, "DD-r²SCAN": -2.2, "r²SCAN": -2.3}, {"member": "Ti on a site of Ga", "HSE06": 6.0, "DD-r²SCAN": 6.2, "r²SCAN": 5.9}, {"member": "W on a site of Ga", "HSE06": 2.3, "DD-r²SCAN": 2.6, "r²SCAN": 2.5}, {"member": "Y on a site of Ga", "HSE06": 19.5, "DD-r²SCAN": 19.8, "r²SCAN": 19.8}, {"member": "Zr on a site of Ga", "HSE06": 12.8, "DD-r²SCAN": 13.2, "r²SCAN": 13.1}, {"member": "vanadium on a site of Ga", "HSE06": 2.2, "DD-r²SCAN": 2.4, "r²SCAN": 1.9}], "agreement": {"margin": 0.7, "all methods": {"on_each_member's_sign": {"agree": 27, "disagree": 0, "too_close_to_tell": 3}, "on_each_pair's_order": {"agree": 396, "disagree": 7, "too_close_to_tell": 32}}, "DD-r²SCAN against HSE06": {"on_each_member's_sign": {"agree": 28, "disagree": 0, "too_close_to_tell": 2}, "on_each_pair's_order": {"agree": 403, "disagree": 0, "too_close_to_tell": 32}, "mean_difference": 0.17, "mean_absolute_difference_as_percent_of_the_mean_size": 5.6, "mean_absolute_difference_in_changes_between_members_as_percent_of_their_mean_size": 4.8}, "r²SCAN against HSE06": {"on_each_member's_sign": {"agree": 27, "disagree": 0, "too_close_to_tell": 3}, "on_each_pair's_order": {"agree": 397, "disagree": 7, "too_close_to_tell": 31}, "mean_difference": -0.08, "mean_absolute_difference_as_percent_of_the_mean_size": 9.0, "mean_absolute_difference_in_changes_between_members_as_percent_of_their_mean_size": 10.1}}}]}